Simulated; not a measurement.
{"formula": "Sr2ScAlO5", "space_group": "Ima2", "property": "orbital make-up of the electronic states", "method": {"name": "r²SCAN, with Löwdin's projections of the states", "program": "our DFT code", "known_error": "In our tests on 61 crystals, our DFT code and VASP agreed within 0.05 eV on a centre and 1 point on a share nine times in ten, but another choice of orbitals often changes a share by 10 to 60% of itself, and typically moves a centre by 0.1 eV, or by 0.3 for an early metal's d and 0.7 for a metal's p."}, "notes": ["Our DFT code projects the states on free atoms' orbitals, made orthogonal by Löwdin's method, and our own script averages over energy, so counts and shares are approximate.", "A shell's centre is the mean energy of the middle 80% of its filled states, over all its element's atoms, and its marks are the means around their 10% and 90% points. Its count includes its share of the bonds, so a formally empty shell has one too.", "What a shell has below the lowest energy that is counted, as in the 2s bands of N, O and F, is left out, so its count can be short.", "Energies are from the valence-band top, and states are counted down to −12 eV. A shell may have gaps between its marks, so its centre is a mean and needn't be a level. Weight in a distant band can pull a mark far out, and the centre too.", "The shares of the highest filled and the lowest empty state are means over any states that are degenerate with them. Those within 0.3 eV can differ, since a flatter band nearby can outweigh that state.", "The empty d shell of Sr is projected on for the shares, and not for the counts.", "The d shells of Sr and Sc are wide enough to take in part of the neighbours' states, so their weight in the filled states can be too high.", "The remaining notes are on the crystal's structure and ground state.", "The gap in r²SCAN is typically 20 to 30% too narrow, by our tests."], "caution": "Some of these results are doubtful; see the notes after them.", "structure": {"cell": {"a": 14.793, "b": 5.899, "c": 5.667}, "sites": [["Sr", "8c", 0.1147, 0.0177, 0], ["Sc", "4a", 0, 0, 0.4964], ["Al", "4b", 0.25, 0.5741, 0.0169], ["O", "4b", 0.25, 0.6981, 0.3066], ["O", "8c", 0.0132, 0.7478, 0.248], ["O", "8c", 0.1475, 0.0692, 0.4848]], "relaxed_in": "r²SCAN", "starting_structure": "a guess, made by putting other elements into another crystal's structure, and relaxing or resizing it with learned potentials"}, "values": {"filled_shells": {"Sc 3d": {"electrons_per_atom": 1.2, "centre_eV": -2.32, "lower_mark_eV": -3.3, "upper_mark_eV": -1.3}, "Al 3p": {"electrons_per_atom": 0.8, "centre_eV": -3.39, "lower_mark_eV": -4.9, "upper_mark_eV": -1.7}, "O 2p": {"electrons_per_atom": 5.2, "centre_eV": -2.03, "lower_mark_eV": -3.9, "upper_mark_eV": -0.7}}, "shares_within_0.3_eV_of_the_valence_band_top_percent": {"O 2p": 95, "Sr 4d": 2, "Sc 3d": 1, "the rest": 2}, "shares_within_0.3_eV_of_the_conduction_band_bottom_percent": {"Sr 4d": 23, "Sc 3d": 11, "O 2p": 6, "Al 3p": 3, "the rest": 56}, "shares_of_the_highest_filled_state_percent": {"O 2p": 97, "Sr 4d": 1, "the rest": 2}, "shares_of_the_lowest_empty_state_percent": {"Sr 4d": 20, "Sc 3d": 11, "O 2p": 4, "Al 3p": 2, "the rest": 63}}, "ground_state": {"method": "r²SCAN", "program": "our DFT code", "energy_above_hull_meV_per_atom": 0, "magnetic_order": "none"}, "notes_on_the_results": {"notes": ["The rest of the states lies in shells that aren't named, such as most elements' outer s, or in no orbital, as between the atoms. At the conduction-band bottom it is so large that the named shells are a poor description. Most metals' empty p shells aren't projected on, so their neighbours' counts and shares take in part of that weight."]}, "run_times": {"this_property": ["Our DFT code, r²SCAN single point with density of states, 2 runs (18 atoms, 5×5×5 k-mesh, 11×11×11 k-mesh for the density of states): 51 to 59 s each on 16 vCPUs (AMD EPYC).", "Of these, the runs added for the analysis of the shells (methods run: r²SCAN) used 16 vCPU-minutes.", "Of these, the runs added for the analysis of the band edges (methods run: r²SCAN) used 14 vCPU-minutes.", "A calculation may also rest on runs that weren't added for it."]}}